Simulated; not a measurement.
{"series": "Adsorption of AlMe2Cl on β-Ga₂O₃(010), beyond DFT", "what_changes": "how the surface is ended", "about": "These values are gathered from the members' own records, and the series may have further members that aren't given here. A pair of members is compared in the methods that have both. The methods disagree on it if two put it in opposite orders, each by more than any stated margin, and it's otherwise too close to tell if one is within that margin. Signs are counted likewise. A percentage is null where the mean size is within the margin. Agreement between methods doesn't show that they're right.", "quantities": [{"quantity": "adsorption energy, in eV", "methods_and_checks": ["Plane-wave PAW DFT, with one adsorbate in a periodic slab's cell. A learned potential proposed the poses, r²SCAN+rVV10 relaxed the best, and the other functionals took its lowest structure, which they relaxed again on metals and left as it was elsewhere, so another form may be lower in them. Each value is for the lowest structure found in which the adsorbate stays whole, counted from the clean slab and the free adsorbate, and is negative for binding. A member that reacted in every start, or in effect in its lowest structure, is missing. Reactions weren't searched for and no barrier was calculated, so a member with no remark on a lower product may be only metastable too. Members can also differ in their cell, as each one's coverage shows, and unlike surfaces in their slab's thickness and in how fully they're ended. The methods beyond DFT are single points on r²SCAN+rVV10's structures. The RPA takes the whole slab and PBEsol's orbitals, and rSE adds renormalised single excitations. A CCSD(T)-corrected value is RPA+rSE's on the slab, or failing that r²SCAN+rVV10's, plus CCSD(T)'s difference from it on a capped cluster."], "members": [{"member": "bare β-Ga₂O₃(010)", "note": "0.7 per nm²; Al bonded to the surface's O at 1.79 Å; counted from a metastable form of the clean slab; counted from the monomer, though its vapour can be largely dimers; the search also met a lower product of a reaction, at -5.13 eV in r²SCAN+rVV10; in r²SCAN+rVV10 its class is unchecked against measurements; in RPA+rSE its class is unchecked against measurements", "RPA+rSE": -2.9, "RPA": -2.74, "r²SCAN+rVV10": -3.15, "rev-vdW-DF2": -2.62, "RPBE-D3": -2.28, "HSE06-D3": -3.18, "ωB97M-V": -3.12}, {"member": "fluorinated β-Ga₂O₃(010), with 2.9 terminal F and 8.7 bridging F per nm²", "note": "0.7 per nm²; Al bonded to the surface's F at 1.72 Å; counted from a metastable form of the clean slab; counted from the monomer, though its vapour can be largely dimers; the search also met a lower product of a reaction, at -3.58 eV in r²SCAN+rVV10; in r²SCAN+rVV10 its class is unchecked against measurements; in RPA+rSE its class is unchecked against measurements", "RPA+rSE": -2.17, "RPA": -2.01, "r²SCAN+rVV10": -2.44, "rev-vdW-DF2": -2.03, "RPBE-D3": -1.69, "HSE06-D3": -2.3, "ωB97M-V": -2.34}, {"member": "hydroxylated β-Ga₂O₃(010), with 5.8 terminal OH and 5.8 bridging OH per nm²", "note": "0.7 per nm²; Al bonded to the surface's O at 1.84 Å, hydrogen-bonded; counted from a metastable form of the clean slab; counted from the monomer, though its vapour can be largely dimers; in r²SCAN+rVV10 its class is unchecked against measurements; in RPA+rSE its class is unchecked against measurements", "RPA+rSE": -1.95, "RPA": -1.78, "r²SCAN+rVV10": -2.04, "rev-vdW-DF2": -1.76, "RPBE-D3": -1.7, "HSE06-D3": -2.04, "ωB97M-V": -2.02}], "agreement": {"margin": 0.05, "all methods": {"on_each_member's_sign": {"agree": 3, "disagree": 0}, "on_each_pair's_order": {"agree": 2, "disagree": 0, "too_close_to_tell": 1}}, "RPA against RPA+rSE": {"on_each_member's_sign": {"agree": 3, "disagree": 0}, "on_each_pair's_order": {"agree": 3, "disagree": 0}, "mean_difference": 0.163, "mean_absolute_difference_as_percent_of_the_mean_size": 7.0, "mean_absolute_difference_in_changes_between_members_as_percent_of_their_mean_size": 1.1}, "r²SCAN+rVV10 against RPA+rSE": {"on_each_member's_sign": {"agree": 3, "disagree": 0}, "on_each_pair's_order": {"agree": 3, "disagree": 0}, "mean_difference": -0.203, "mean_absolute_difference_as_percent_of_the_mean_size": 8.7, "mean_absolute_difference_in_changes_between_members_as_percent_of_their_mean_size": 18.9}, "rev-vdW-DF2 against RPA+rSE": {"on_each_member's_sign": {"agree": 3, "disagree": 0}, "on_each_pair's_order": {"agree": 3, "disagree": 0}, "mean_difference": 0.203, "mean_absolute_difference_as_percent_of_the_mean_size": 8.7, "mean_absolute_difference_in_changes_between_members_as_percent_of_their_mean_size": 14.7}, "RPBE-D3 against RPA+rSE": {"on_each_member's_sign": {"agree": 3, "disagree": 0}, "on_each_pair's_order": {"agree": 2, "disagree": 0, "too_close_to_tell": 1}, "mean_difference": 0.45, "mean_absolute_difference_as_percent_of_the_mean_size": 19.2, "mean_absolute_difference_in_changes_between_members_as_percent_of_their_mean_size": 38.9}, "HSE06-D3 against RPA+rSE": {"on_each_member's_sign": {"agree": 3, "disagree": 0}, "on_each_pair's_order": {"agree": 3, "disagree": 0}, "mean_difference": -0.167, "mean_absolute_difference_as_percent_of_the_mean_size": 7.1, "mean_absolute_difference_in_changes_between_members_as_percent_of_their_mean_size": 20.0}, "ωB97M-V against RPA+rSE": {"on_each_member's_sign": {"agree": 3, "disagree": 0}, "on_each_pair's_order": {"agree": 3, "disagree": 0}, "mean_difference": -0.153, "mean_absolute_difference_as_percent_of_the_mean_size": 6.6, "mean_absolute_difference_in_changes_between_members_as_percent_of_their_mean_size": 15.8}}}]}